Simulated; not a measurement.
{"formula": "Hf4AgN2", "space_group": "Cmcm", "property": "plasma frequency and Fermi velocity", "method": {"name": "r²SCAN", "program": "The DFT code and BoltzTraP2 26.3.1", "known_error": "In our tests on 28 metals, its plasma frequencies missed the measured ones by 13% in the median and were mostly too high, most of all in the magnets Fe and FeSn, at 1.7 and 2.6 times the measured."}, "notes": ["BoltzTraP2 interpolated the bands from 190 irreducible k-points. The sums over the Fermi surface are at 300 K, without spin–orbit coupling. The plasma frequency is Drude's, unscreened. All electrons are taken to have one mean free path λ, which isn't calculated. Correlations that make electrons heavier are left out."], "values": {"plasma_frequency_eV": 3.26, "rms_fermi_velocity_1e5_m_per_s": 4.51, "resistivity_times_mean_free_path_1e-16_ohm_m2": 21.7, "lowest_plasma_frequency_eV": 2.62, "highest_plasma_frequency_eV": 3.88, "resistivity_times_mean_free_path_along_best_axis_1e-16_ohm_m2": 15.4, "resistivity_times_mean_free_path_along_worst_axis_1e-16_ohm_m2": 32.9}, "structure": {"cell": {"a": 3.303, "b": 11.174, "c": 11.669}, "sites": [["Hf", "4a", 0, 0, 0], ["Hf", "4c", 0, 0.4176, 0.25], ["Hf", "8f", 0, 0.2592, 0.6041], ["Ag", "4c", 0, 0.1134, 0.25], ["N", "8f", 0, 0.3676, 0.0608]], "relaxed_in": "r²SCAN", "starting_structure": "a guess, made by putting other elements into a known structure and scaling its cell"}, "ground_state": {"method": "r²SCAN", "program": "dft", "energy_above_hull_meV_per_atom": 60, "magnetic_order": "none"}, "notes_on_the_results": {"notes": ["The plasma frequency is 3.88 eV along a, 3.14 along b and 2.62 along c, with a root mean square of 3.26. On their own k-mesh, these sums have 0.31 states per eV and atom at the Fermi level.", "The resistivity times λ is 15.4 × 10⁻¹⁶ Ω m² along a, 23.2 along b and 32.9 along c, with a harmonic mean of 21.7."]}, "run_times": {"this_property": ["r²SCAN single point with band energies, 3 runs (14 atoms, 240 k-points): from 23 s (bands at 190 k-points) to 58 s (bands at 320 k-points) on 16 vCPUs (Intel Xeon), summing to 1.8 min.", "BoltzTraP2, band interpolation and Boltzmann transport, 2 runs (14 atoms, 6 bands): 3 s (90 irreducible k-points) and 3 s (190 irreducible k-points) on 4 vCPUs (AMD EPYC).", "Together these used 29 vCPU-minutes."]}}